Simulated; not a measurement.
{"material": "amorphous Al₄₅Si₃₆La₁₉ oxide", "family": "silicate, aluminate and oxynitride glasses", "design": {"Al": 45, "Mg": 0, "Sr": 0, "La": 19, "Y": 0, "Sc": 0, "Ta": 0, "Ti": 0, "nitrogen": 0}, "nominal_atomic_percent": {"Al": 16.79, "Si": 13.43, "La": 7.09, "O": 62.69}, "method": "One small cell of this glass, which a learned potential quenched from the melt. r²SCAN in the DFT code relaxed the atoms without spin, in a cell whose volume the potential had set, and HSE06 was run on the result. A gap lies between a cell's highest filled and lowest empty levels at Γ, so tail and defect states count. The formation energy is from the elements' crystals and O₂ and N₂ molecules, with no correction. The quench is many orders of magnitude faster than any real melt's, and the glass has no hydrogen or pores, so a deposited film may be denser or lighter. This composition may crystallise or unmix when it is really melted.", "check_against_measurements": "None of these values has been checked against measurements.", "atoms_in_the_cell": {"Al": 14, "La": 6, "O": 52, "Si": 11}, "shows_crystalline_order": false, "formation_energy_ev_per_atom": -3.158, "r2scan_gap_ev": 4.357, "hse06_gap_ev": 5.531, "relaxation": {"converged": true, "steps": 6, "energy_change_ev": -0.087, "largest_force_left_ev_per_angstrom": 0.053}, "structure_from_the_learned_potential": {"cubic_cell_side_angstrom": 10.445, "positions_angstrom": {"Al": [[8.96, 5.885, 5.024], [3.301, 4.686, 7.15], [4.971, 5.394, 10.033], [6.33, 0.792, 0.532], [1.074, 3.031, 0.992], [3.812, 6.787, 4.931], [4.661, 8.865, 0.378], [4.443, 2.894, 1.493], [5.101, 3.99, 4.62], [2.795, 2.34, 6.623], [4.448, 9.795, 5.654], [0.157, 8.698, 7.772], [5.453, 1.142, 3.415], [9.495, 10.412, 1.674]], "La": [[10.149, 4.034, 8.204], [3.13, 6.41, 1.953], [4.064, 7.735, 7.887], [2.526, 0.232, 2.62], [7.524, 7.449, 10.135], [7.946, 0.679, 7.652]], "O": [[7.683, 5.654, 3.872], [1.859, 3.704, 7.278], [7.428, 8.172, 3.322], [0.866, 7.677, 6.551], [6.042, 0.951, 9.19], [8.368, 3.71, 0.995], [3.614, 1.588, 7.973], [3.14, 6.206, 6.398], [10.172, 6.943, 4.333], [2.662, 2.422, 1.544], [4.168, 0.377, 4.31], [9.259, 9.048, 0.428], [6.772, 0.25, 4.015], [8.933, 6.501, 1.755], [0.3, 10.311, 7.086], [6.38, 6.574, 1.586], [4.446, 5.509, 3.957], [6.676, 5.012, 9.767], [2.887, 9.645, 6.541], [3.982, 3.519, 5.945], [9.732, 5.843, 9.834], [0.8, 9.958, 1.258], [5.412, 10.363, 7.017], [4.055, 9.738, 9.342], [4.137, 5.215, 8.543], [2.305, 7.254, 4.111], [10.27, 1.943, 1.866], [4.792, 8.121, 5.415], [5.024, 2.87, 3.239], [9.303, 4.238, 5.511], [0.753, 4.756, 1.515], [4.183, 4.573, 0.914], [8.027, 1.079, 1.295], [0.832, 7.256, 1.044], [8.3, 2.739, 3.478], [6.635, 3.6, 5.332], [6.318, 9.426, 0.476], [3.505, 8.736, 1.665], [8.047, 2.828, 8.966], [1.012, 8.602, 9.277], [4.662, 7.176, 10.183], [8.379, 6.555, 6.517], [1.097, 9.424, 4.65], [8.842, 8.65, 8.039], [7.884, 9.126, 5.725], [6.06, 2.72, 0.485], [6.469, 7.831, 7.841], [8.511, 1.873, 6.011], [4.942, 0.939, 1.701], [0.632, 2.951, 9.788], [1.853, 1.376, 5.521], [9.193, 10.027, 3.34]], "Si": [[0.421, 8.681, 0.312], [8.153, 3.138, 5.07], [0.957, 7.765, 4.925], [7.534, 6.678, 2.673], [8.716, 2.47, 1.973], [4.69, 0.492, 8.394], [7.28, 3.563, 10.19], [1.493, 10.328, 5.992], [7.855, 9.519, 4.074], [10.225, 5.933, 0.928], [7.788, 7.968, 6.922]]}}, "structure_relaxed_by_dft": {"cubic_cell_side_angstrom": 10.445, "positions_angstrom": {"Al": [[8.964, 5.887, 5.005], [3.329, 4.685, 7.163], [4.964, 5.393, 10.066], [6.308, 0.786, 0.531], [1.061, 3.04, 0.964], [3.843, 6.782, 4.938], [4.643, 8.872, 0.4], [4.424, 2.889, 1.501], [5.118, 3.978, 4.615], [2.785, 2.358, 6.637], [4.463, 9.777, 5.645], [0.175, 8.706, 7.774], [5.444, 1.124, 3.407], [9.502, 10.416, 1.672]], "La": [[10.132, 4.075, 8.189], [3.114, 6.41, 1.973], [4.102, 7.711, 7.893], [2.499, 0.254, 2.654], [7.528, 7.442, 10.132], [7.878, 0.708, 7.619]], "O": [[7.661, 5.663, 3.881], [1.872, 3.729, 7.297], [7.441, 8.177, 3.286], [0.855, 7.657, 6.558], [6.014, 0.943, 9.194], [8.364, 3.699, 0.968], [3.595, 1.586, 7.985], [3.197, 6.206, 6.409], [10.176, 6.957, 4.322], [2.635, 2.419, 1.541], [4.161, 0.371, 4.311], [9.253, 9.05, 0.432], [6.769, 0.241, 4.009], [8.905, 6.48, 1.734], [0.345, 10.318, 7.105], [6.349, 6.571, 1.595], [4.455, 5.502, 3.952], [6.668, 5.016, 9.777], [2.902, 9.628, 6.529], [4.0, 3.515, 5.953], [9.742, 5.873, 9.831], [0.813, 9.963, 1.252], [5.405, 10.363, 7.024], [4.053, 9.724, 9.347], [4.138, 5.239, 8.566], [2.322, 7.252, 4.141], [10.258, 1.936, 1.833], [4.828, 8.107, 5.426], [5.019, 2.855, 3.243], [9.315, 4.236, 5.472], [0.747, 4.759, 1.503], [4.154, 4.577, 0.938], [8.01, 1.068, 1.288], [0.822, 7.264, 1.069], [8.294, 2.745, 3.453], [6.654, 3.569, 5.328], [6.304, 9.423, 0.486], [3.484, 8.75, 1.693], [8.021, 2.835, 8.947], [1.004, 8.585, 9.291], [4.635, 7.173, 10.222], [8.417, 6.553, 6.514], [1.11, 9.427, 4.658], [8.864, 8.662, 8.036], [7.91, 9.117, 5.71], [6.041, 2.72, 0.478], [6.512, 7.828, 7.845], [8.559, 1.866, 5.983], [4.909, 0.934, 1.696], [0.59, 2.986, 9.77], [1.869, 1.385, 5.517], [9.208, 10.037, 3.34]], "Si": [[0.418, 8.681, 0.324], [8.179, 3.135, 5.052], [0.963, 7.766, 4.933], [7.514, 6.671, 2.672], [8.707, 2.465, 1.951], [4.666, 0.483, 8.4], [7.261, 3.559, 10.178], [1.518, 10.334, 5.999], [7.869, 9.512, 4.066], [10.22, 5.937, 0.93], [7.835, 7.968, 6.919]]}}, "run_times": ["a learned potential's quench at 7 K/ps in LAMMPS, 4 melts to a run, 4 runs (402 atoms): 4,800 to 4,900 s each on 4 vCPUs (AMD EPYC).", "a learned potential's quench of 6 small cells in LAMMPS (83 atoms): 316 s on 4 vCPUs (AMD EPYC).", "r²SCAN relaxation, 6 runs (78 to 83 atoms): 39 to 70 s each on 16 vCPUs (AMD EPYC, Intel Xeon).", "r²SCAN single point, 6 runs (78 to 83 atoms): 8 to 12 s each on 16 vCPUs (AMD EPYC, Intel Xeon).", "HSE06 single point, 6 runs (78 to 83 atoms): 13 to 23 s each on 16 vCPUs (AMD EPYC)."]}